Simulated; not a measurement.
{"material": "CoPtO2", "structure_type": "space group R-3m", "space_group": "R-3m (166)", "method": "Plane-wave PAW DFT, on a perfect, fully ordered crystal. r²SCAN, PBEsol and RPBE each relaxed it at 0 K within its space group, and searched its primitive cell for a lower electronic or magnetic state. Each keeps its own lattice. The main method is r²SCAN, whose lattice and moments any further method takes, with no such search. Spin–orbit coupling is left out unless it's named. The values are thermal means at 295 K over the interpolated bands' Fermi surface, of both spins. ρλ is the resistivity times the mean free path if every state has the same path, and at equal specularity and reflection a lower one usually means that walls and grain boundaries cost less. Its mean is that of the mean conductivity. The ballistic conductance is per area of the named plane. Sheets are counted in the double-zone scheme where the space group sticks bands together. These values have no lab check of their own.", "conventional_cell_by_method": {"r²SCAN": {"a_A": 2.8224, "c_A": 17.7883}, "PBEsol": {"a_A": 2.8094, "c_A": 17.7011}, "RPBE": {"a_A": 2.8807, "c_A": 18.0093}}, "primitive_cell_in_r²SCAN": {"vectors_A": [[1.4112, 0.8147, 5.9294], [-1.4112, 0.8147, 5.9294], [0.0, -1.6295, 5.9294]], "fractional_sites": [["Co", 0.0, 0.0, 0.0], ["Pt", 0.5, 0.5, 0.5], ["O", 0.3877, 0.3877, 0.3877], ["O", 0.6123, 0.6123, 0.6123]]}, "by_method": {"r²SCAN": {"rho_lambda_1e-16_ohm_m2": {"along a": 14.7, "along c": 33800.0, "mean": 22.1}, "ballistic_conductance_1e15_S_m2": {"(0001)": 0.0089, "(10-10)": 0.413, "(11-20)": 0.448, "(10-11)": 0.409, "mean over all planes": 0.339}, "area_of_both_spins_per_A2": 13.8, "mean_speed_1e5_m_s": 10.5, "states_per_eV_and_atom": 0.0855}, "PBEsol": {"rho_lambda_1e-16_ohm_m2": {"along a": 13.7, "along c": 6800.0, "mean": 20.6}, "ballistic_conductance_1e15_S_m2": {"(0001)": 0.00959, "(10-10)": 0.447, "(11-20)": 0.48, "(10-11)": 0.443, "mean over all planes": 0.364}, "area_of_both_spins_per_A2": 14.9, "mean_speed_1e5_m_s": 9.05, "states_per_eV_and_atom": 0.122}, "RPBE": {"rho_lambda_1e-16_ohm_m2": {"along a": 15.2, "along c": 2010.0, "mean": 22.7}, "ballistic_conductance_1e15_S_m2": {"(0001)": 0.0164, "(10-10)": 0.403, "(11-20)": 0.435, "(10-11)": 0.399, "mean over all planes": 0.331}, "area_of_both_spins_per_A2": 13.5, "mean_speed_1e5_m_s": 8.39, "states_per_eV_and_atom": 0.121}, "r²SCAN with spin–orbit coupling": {"rho_lambda_1e-16_ohm_m2": {"along a": 15.0, "along c": 36400.0, "mean": 22.5}, "ballistic_conductance_1e15_S_m2": {"(0001)": 0.00839, "(10-10)": 0.403, "(11-20)": 0.441, "(10-11)": 0.399, "mean over all planes": 0.333}, "area_of_both_spins_per_A2": 13.6, "mean_speed_1e5_m_s": 9.84, "states_per_eV_and_atom": 0.0868}, "LAK": {"rho_lambda_1e-16_ohm_m2": {"along a": 14.9, "along c": 25200.0, "mean": 22.4}, "ballistic_conductance_1e15_S_m2": {"(0001)": 0.0103, "(10-10)": 0.406, "(11-20)": 0.443, "(10-11)": 0.402, "mean over all planes": 0.335}, "area_of_both_spins_per_A2": 13.6, "mean_speed_1e5_m_s": 11.0, "states_per_eV_and_atom": 0.0785}, "TASK": {"rho_lambda_1e-16_ohm_m2": {"along a": 14.9, "along c": 48900.0, "mean": 22.4}, "ballistic_conductance_1e15_S_m2": {"(0001)": 0.00733, "(10-10)": 0.406, "(11-20)": 0.443, "(10-11)": 0.403, "mean over all planes": 0.335}, "area_of_both_spins_per_A2": 13.7, "mean_speed_1e5_m_s": 11.1, "states_per_eV_and_atom": 0.0784}, "HSE06": {"rho_lambda_1e-16_ohm_m2": {"along a": 15.2, "along c": 12600.0, "mean": 22.8}, "ballistic_conductance_1e15_S_m2": {"(0001)": 0.0143, "(10-10)": 0.398, "(11-20)": 0.436, "(10-11)": 0.394, "mean over all planes": 0.33}, "area_of_both_spins_per_A2": 13.4, "mean_speed_1e5_m_s": 14.1, "states_per_eV_and_atom": 0.06}}, "mean_rho_lambda": {"range_across_methods_as_percent_of_their_mean": 9.8, "over_copper's_in_the_same_functional": {"r²SCAN": 3.36, "PBEsol": 3.16, "RPBE": 3.28, "r²SCAN with spin–orbit coupling": 3.42, "LAK": 3.4, "TASK": 3.41, "HSE06": 3.46}}, "sheets_in_r²SCAN_at_0_K_with_at_least_1_percent_of_the_area": [{"copies": 1, "form": "open", "percent_of_the_area": 100.0, "mean_speed_1e5_m_s": 10.6}], "percent_of_the_projected_states_within_0.1_eV_of_the_Fermi_level_in_r²SCAN": {"Co d": 3, "Pt s": 11, "Pt p": 3, "Pt d": 78, "O p": 4}, "run_times": ["r²SCAN relaxation of the crystal, with a search for lower electronic states, in the DFT code (4 atoms): 644 s on 16 vCPUs (Intel Xeon).", "PBEsol relaxation of the crystal, with a search for lower electronic states, in the DFT code (4 atoms): 277 s on 32 vCPUs (Intel Xeon).", "RPBE relaxation of the crystal, with a search for lower electronic states, in the DFT code (4 atoms): 179 s on 32 vCPUs (Intel Xeon).", "r²SCAN Fermi surface, in the DFT code (4 atoms): 59 s on 16 vCPUs (Intel Xeon).", "PBEsol Fermi surface, in the DFT code (4 atoms): 17 s on 16 vCPUs (Intel Xeon).", "RPBE Fermi surface, in the DFT code (4 atoms): 11 s on 16 vCPUs (AMD EPYC).", "r²SCAN with spin–orbit coupling Fermi surface, in the DFT code (4 atoms): 67 s on 16 vCPUs (AMD EPYC).", "LAK Fermi surface, in the DFT code (4 atoms): 24 s on 16 vCPUs (Intel Xeon).", "TASK Fermi surface, in the DFT code (4 atoms): 14 s on 16 vCPUs (AMD EPYC).", "HSE06 Fermi surface, in the DFT code (4 atoms): 72 s on 16 vCPUs (AMD EPYC)."]}